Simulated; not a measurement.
{"subject": "Segregation of Ti to the Σ5 (310)[001] symmetric tilt boundary of Mo (bcc)", "series": ["Guests at the Σ5 (310)[001] symmetric tilt boundary of Mo (bcc), in which the guest changes", "Ti at the grain boundaries of Mo (bcc), in which the boundary changes", "Ti at the Σ5 (310)[001] symmetric tilt boundary of bcc metals, in which the host changes"], "method": "Plane-wave PAW r²SCAN, at a cutoff of 450 eV, with no spin–orbit coupling, zero-point energy or entropy. The periodic cell has 130 sites and one guest for every 0.78 nm² of the boundary, 9.3 Å from its images. Its size is fixed, and its second boundary, whose atoms are held, is 13.2 Å away. The learned potential PET-MAD proposed forms at the boundary from 19 starts. r²SCAN relaxed 5 of those forms, mostly the likeliest to be lowest. The perfect crystal, in a cell of 128 sites, was searched likewise. The starts had the guest both on sites and in holes, and an atom that it replaces goes to the perfect crystal. One of the forms at the boundary came instead from our search for this guest's hops. A guest beside a vacancy wasn't tried, and a large one may lie lower there. Relaxations ran to 0.015 eV/Å, looser than the program's default, on 5 k-points with a Gaussian smearing of 0.25 eV. Each energy is a single point on 26 k-points, at a smearing of 0.15 eV, with a search for lower electronic states, extrapolated to no smearing. In those the program solves a few k-points and interpolates to the rest, which isn't its default, and the search's trials take a coarser mesh. The other cells' meshes are about as dense. The other methods are such single points on r²SCAN's lowest structures, scaled to their own volume of Mo: PBEsol (330 eV, lengths × 0.9932) and RPBE (330 eV, lengths × 1.008). Neighbours are an element's atoms up to 1.25 times as far as its nearest. A segregation energy is a form's energy less that of the guest's lowest form in the perfect crystal, so a negative one means that the boundary binds it. Whether the guest would dissolve or precipitate isn't tested.", "known_errors": "In our tests on 14 cases in metals, twice the area moved the lowest segregation energy by 0.04 eV on average (6% of the mean size, and at most 0.20 eV), and the change in the work of separation by 0.05 eV on average (5% of the mean size, and at most 0.39 eV). Harder searches on other potentials found a form over 0.05 eV lower, in the bulk or at the boundary, in none of 40 random cases, and on the faces in 1 of 40.", "lab_check": "This sort missed its lab check, of segregation energies in metals. Differences between guests' enthalpies in one metal were off by 0.43 eV, or 139% of their measured size. The median of three of our higher-energy boundaries stood for a polycrystal. Ours is the lowest site's energy at 0 K, while a measurement is made hot, and averages over many sites.", "clean_boundary": {"method": "r²SCAN", "crystal": "bcc", "sigma": 5, "disorientation_deg": 36.87, "energy_J_m2": 1.835, "excess_volume_A": 0.24, "work_of_separation_J_m2": 4.91, "roomiest_hole_radius_A": 2.19, "roomiest_hole_radius_in_the_bulk_A": 1.76, "repeat_in_coincidence_cells": 1, "found_by": "A search of 1,734 trials on interatomic potentials, ranked by the learned PET-MAD, varied the grains' slide, the boundary's number of atoms and its repeat, at the crystal's composition. r²SCAN relaxed the lowest candidates, and this is the lowest of those that ended soundly, or the simplest that ties with it."}, "in_the_perfect_crystal": [{"form": "in place of Mo", "r²SCAN": {"site_without_the_guest": {"neighbours": "14 Mo at a mean 2.91 Å", "Voronoi_volume_A3": 15.6}, "guest_to_neighbours_A": {"Mo": [2.74, 2.74, 2.74, 2.74, 2.74, 2.74, 2.74, 2.74, 3.14, 3.14, 3.14, 3.14, 3.14, 3.14]}, "guest_Voronoi_volume_A3": 15.8, "largest_move_of_the_host_A": 0.01, "guest_Bader_charge_e": 1.2}}], "at_the_boundary": [{"form": "in place of Mo, 4.1 Å from the plane", "such_places_per_nm2": 12.74, "r²SCAN": {"site_without_the_guest": {"neighbours": "14 Mo at a mean 2.91 Å", "Voronoi_volume_A3": 15.6}, "guest_to_neighbours_A": {"Mo": [2.73, 2.74, 2.74, 2.74, 2.74, 2.75, 2.76, 2.77, 3.06, 3.13, 3.14, 3.14, 3.14, 3.15]}, "guest_Voronoi_volume_A3": 15.7, "largest_move_of_the_host_A": 0.03, "guest_Bader_charge_e": 1.21, "segregation_energy_eV": 0.05}}, {"form": "in place of Mo, 3.1 Å from the plane (the tightest site)", "such_places_per_nm2": 12.74, "r²SCAN": {"site_without_the_guest": {"neighbours": "13 Mo at a mean 2.88 Å", "Voronoi_volume_A3": 15.6}, "guest_to_neighbours_A": {"Mo": [2.65, 2.72, 2.73, 2.73, 2.73, 2.76, 2.76, 2.76, 3.12, 3.14, 3.14, 3.14, 3.17, 3.27]}, "guest_Voronoi_volume_A3": 15.7, "largest_move_of_the_host_A": 0.03, "guest_Bader_charge_e": 1.19, "segregation_energy_eV": 0.11}}, {"form": "in place of Mo, on the plane (the roomiest site)", "such_places_per_nm2": 6.37, "r²SCAN": {"site_without_the_guest": {"neighbours": "12 Mo at a mean 2.95 Å", "Voronoi_volume_A3": 17.3}, "guest_to_neighbours_A": {"Mo": [2.65, 2.65, 2.67, 2.67, 3.01, 3.01, 3.09, 3.09, 3.15, 3.15, 3.19, 3.19, 3.29, 3.29]}, "guest_Voronoi_volume_A3": 17.6, "largest_move_of_the_host_A": 0.03, "guest_Bader_charge_e": 1.16, "segregation_energy_eV": 0.12}}, {"form": "in place of Mo, 1.2 Å from the plane", "such_places_per_nm2": 12.74, "r²SCAN": {"site_without_the_guest": {"neighbours": "11 Mo at a mean 2.87 Å", "Voronoi_volume_A3": 16.4}, "guest_to_neighbours_A": {"Mo": [2.53, 2.65, 2.65, 2.67, 2.77, 2.8, 3.09, 3.11, 3.14, 3.16, 3.16, 3.17]}, "guest_Voronoi_volume_A3": 16.7, "largest_move_of_the_host_A": 0.04, "guest_Bader_charge_e": 1.13, "segregation_energy_eV": 0.13}}, {"form": "in place of Mo, 2.1 Å from the plane", "such_places_per_nm2": 12.74, "r²SCAN": {"site_without_the_guest": {"neighbours": "13 Mo at a mean 2.90 Å", "Voronoi_volume_A3": 16.0}, "guest_to_neighbours_A": {"Mo": [2.66, 2.68, 2.72, 2.74, 2.75, 2.77, 2.77, 3.01, 3.11, 3.14, 3.14, 3.15, 3.16]}, "guest_Voronoi_volume_A3": 16.3, "largest_move_of_the_host_A": 0.05, "guest_Bader_charge_e": 1.15, "segregation_energy_eV": 0.24}}], "lowest_form": {"segregation_energy_eV": {"r²SCAN": 0.05, "PBEsol": 0.06, "RPBE": 0.06}, "agreement": "In PBEsol and RPBE the guest prefers the bulk. In r²SCAN the value is within 0.05 eV of zero. They span 0.01 eV, or 17% of the largest."}, "cohesion": {"method": "The cell is parted at the weakest cut that was found for the clean boundary (others may be as weak) by 13 Å of vacuum, with a dipole correction, and relaxed. The change in the work of separation is the guest's energy on the faces less that in its lowest form at the boundary (Rice and Wang's measure), so a positive one strengthens it and a negative one embrittles it. This is ideal brittle parting, with no plasticity, and it matters only as far as the guest gathers there. r²SCAN relaxed 3 of the potential's forms on the faces.", "lab_check": "This sort passed its lab check, of the sign of a guest's effect on cohesion in metals. Most of those measurements are loose, and the size of the change is unchecked.", "with_the_guest_in_its_lowest_form_on_or_just_under_either_face": {"form": "in place of Mo, in the outermost plane of a face", "r²SCAN": {"site_without_the_guest": {"neighbours": "7 Mo at a mean 2.79 Å"}, "guest_to_neighbours_A": {"Mo": [2.65, 2.65, 2.67, 2.68, 3.02, 3.14, 3.14, 3.18]}, "largest_move_of_the_host_A": 0.05, "guest_Bader_charge_e": 0.95, "change_in_work_function_eV": -0.06, "segregation_energy_eV": -0.32}, "change_in_work_of_separation_eV_per_guest": {"r²SCAN": -0.37, "PBEsol": -0.41, "RPBE": -0.34}, "at_this_coverage": {"r²SCAN": {"J_m2": -0.08, "percent_of_the_clean_work": -1.5}}, "agreement": "The methods agree on the sign. In r²SCAN, PBEsol and RPBE it lowers the work of separation of the boundary. They span 0.07 eV, or 17% of the largest."}, "with_the_guest_left_where_that_cut_finds_it": "That cut misses the guest, which stays 2.8 Å under a face."}, "structure": {"about": "The lowest form at the boundary, relaxed in r²SCAN, in Å, from the guest outwards. The boundary is normal to z.", "cell": [[7.877, 4.982, 0.0], [-7.877, 4.982, 0.0], [0.0, 0.0, 26.391]], "atoms": "Ti 0.00 0.00 0.00; Mo -1.57 -2.00 -0.99; Mo -1.58 1.01 -1.99; Mo 1.59 -1.99 -0.99; Mo -1.56 -1.01 2.01; Mo 1.59 1.01 -1.99; Mo -1.58 2.01 1.00; Mo 1.59 2.02 1.00; Mo 1.61 -1.00 2.01; Mo -0.07 0.99 2.90; Mo 0.00 -2.96 1.00; Mo -3.14 0.00 -0.01; Mo 0.01 -0.99 -2.98; Mo 0.01 2.99 -0.98; Mo 3.15 0.00 0.00; Mo 3.08 1.00 2.92; Mo 0.01 -3.98 -1.98; Mo -3.15 -2.98 1.00; Mo 3.15 -2.98 1.00; Mo 0.02 3.98 2.00; Mo -3.15 -1.00 -2.99; Mo 0.01 2.00 -3.98; Mo 3.16 -1.00 -2.99; Mo -3.23 0.99 2.92; Mo 0.33 -1.96 4.11; Mo 1.49 -4.00 2.92; Mo -1.57 0.01 -4.97; Mo -4.72 -1.98 -0.99; Mo -4.71 -1.00 2.00; Mo 1.58 0.01 -4.97; Mo -1.57 -2.98 -3.98; Mo 1.58 -2.98 -3.98; Mo -4.73 1.01 -1.98; Mo 4.74 -1.98 -0.99; Mo 4.74 1.01 -1.98; Mo -1.24 3.02 4.11; Mo 4.76 -1.01 2.00; Mo -2.82 -1.95 4.11; Mo 0.76 0.98 5.30; Mo -3.14 2.00 -3.98; Mo 3.15 2.00 -3.97; Mo 1.92 3.03 4.11; Mo 3.49 -1.95 4.10; Mo -2.39 0.98 5.30; Mo -6.30 0.00 0.00; Mo 0.00 -2.00 -5.97; Mo 6.31 0.00 0.00; Mo -0.92 -1.01 6.22; Mo 3.91 0.98 5.31; Mo 2.23 -1.01 6.22; Mo -0.82 -4.00 5.31; Mo -4.72 0.01 -4.96; Mo 4.73 0.01 -4.96; Mo 1.57 2.98 -5.97; Mo -1.58 2.98 -5.97; Mo 6.22 0.99 2.92; Mo 0.01 -4.97 -4.97; Mo -6.30 -0.99 -2.99; Mo 3.15 -2.00 -5.97; Mo 0.02 1.01 -6.97; Mo -3.15 -2.00 -5.98; Mo 6.31 -0.99 -2.99; Mo 0.66 3.97 6.22; Mo -4.07 -1.01 6.22; Mo -0.90 2.00 7.22; Mo -3.13 1.01 -6.97; Mo 3.17 1.01 -6.97; Mo -5.54 0.99 5.30; Mo 2.25 2.00 7.22; Mo 0.67 -2.98 7.22; Mo 1.49 -0.98 -7.89; Mo -1.66 -0.98 -7.89; Mo -1.56 -3.97 -6.97; Mo 1.59 -3.97 -6.97; Mo -2.48 -2.98 7.22; Mo 0.67 -0.01 8.23; Mo 5.38 -1.01 6.22; Mo -4.05 2.00 7.22; Mo -2.48 -0.01 8.23; Mo -0.09 4.00 -7.89; Mo 3.82 -0.01 8.23; Mo 4.64 -0.98 -7.89; Mo -4.81 -0.98 -7.89; Mo -1.24 1.96 -9.08; Mo -0.91 -1.99 9.21; Mo 1.91 1.96 -9.08; Mo 0.34 -3.02 -9.08; Mo 2.24 -1.99 9.21; Mo 0.67 2.99 9.21; Mo -5.63 -0.01 8.23; Mo -2.81 -3.02 -9.08; Mo -2.48 2.99 9.21; Mo -4.06 -1.99 9.21; Mo -4.39 1.96 -9.08; Mo -0.91 1.00 10.20; Mo -0.82 -0.98 -10.28; Mo 2.24 1.00 10.20; Mo 2.33 -0.98 -10.28; Mo 6.97 -0.01 8.23; Mo 0.67 -3.98 10.20; Mo -4.06 1.00 10.20; Mo 0.76 4.00 -10.28; Mo -3.97 -0.98 -10.28; Mo 0.66 1.01 -11.20; Mo 0.67 -1.00 11.21; Mo -2.49 1.01 -11.20; Mo -2.48 -1.00 11.21; Mo 5.39 1.00 10.20; Mo 5.49 -0.98 -10.28; Mo 3.81 1.01 -11.20; Mo 3.82 -1.00 11.21; Mo -0.92 -3.97 -11.20; Mo -0.91 3.98 11.21; Mo 0.67 -2.00 -12.19; Mo 0.67 1.99 12.21; Mo -5.64 1.01 -11.20; Mo -0.90 2.98 -12.19; Mo -5.63 -1.00 11.21; Mo -0.91 -2.99 12.21; Mo -2.48 -2.00 -12.19; Mo -2.48 1.99 12.21; Mo 2.25 2.98 -12.20; Mo 2.24 -2.99 12.21; Mo 3.82 -2.00 -12.19; Mo 3.82 1.99 12.21; Mo -0.91 0.01 13.19; Mo 2.24 0.01 13.19; Mo -4.06 0.01 13.19; Mo 5.39 0.01 13.19; Mo -7.21 0.01 13.19"}, "run_times": ["relaxations with the learned potential PET-MAD, which propose the guest's sites, 3 runs (128 to 130 atoms): 90 to 160 s each on 16 vCPUs (AMD EPYC).", "r²SCAN relaxation, 12 runs (128 to 130 atoms): 177 to 893 s each on 8 vCPUs (AMD EPYC, AMD EPYC 9755).", "r²SCAN single point, with a search for lower electronic states, in the DFT code, 2 runs (128 to 130 atoms): 340 to 596 s each on 16 vCPUs (AMD EPYC).", "r²SCAN single point, with a search for lower electronic states, in the DFT code, 6 runs (128 to 130 atoms): 35 to 69 s each on one H200.", "PBEsol stresses of the perfect crystal, for its lattice, in the DFT code (1 atoms): 5 s on 16 vCPUs (AMD EPYC).", "PBEsol single point, with a search for lower electronic states, in the DFT code, 3 runs (128 to 130 atoms): 21 to 29 s each on one H200.", "RPBE stresses of the perfect crystal, for its lattice, in the DFT code (1 atoms): 4 s on 16 vCPUs (AMD EPYC).", "RPBE single point, with a search for lower electronic states, in the DFT code, 2 runs (128 to 130 atoms): 19 to 35 s each on one H200.", "RPBE single point, with a search for lower electronic states, in the DFT code, 4 runs (128 to 130 atoms): 17 to 39 s each on one H100.", "r²SCAN single point, with a search for lower electronic states, in the DFT code, 3 runs (130 atoms): 44 to 91 s each on one H100.", "PBEsol single point, with a search for lower electronic states, in the DFT code, 3 runs (130 atoms): 21 to 38 s each on one H100.", "r²SCAN relaxation, 4 runs (130 atoms): 19 to 22 s each on one H100.", "PBEsol single point, with a search for lower electronic states, in the DFT code (130 atoms): 551 s on 16 vCPUs (Intel Xeon).", "RPBE single point, with a search for lower electronic states, in the DFT code (130 atoms): 407 s on 16 vCPUs (AMD EPYC)."]}